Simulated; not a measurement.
{"formula": "Fr2RbTlCl6", "space_group": "Fm-3m", "property": "effective masses", "method": {"name": "r²SCAN+rVV10 without spin–orbit coupling or phonons, as the bare bands' conductivity masses, averaged over each edge's carriers at 300 K", "program": "The DFT code and BoltzTraP2 26.3.1", "known_error": "In our tests against HSE06 with spin–orbit coupling, r²SCAN's mean masses were 8% off for the electrons of 12 semiconductors and 13% off for the holes of nine, which were mostly too light."}, "notes": ["The distance to the next band is the least at one k-point, among the states within 0.1 eV of the edge.", "Spin–orbit coupling on its heavy atoms can change the masses markedly.", "Spin–orbit coupling splits a degenerate valence top, and in our tests on nine cubic crystals made the holes' density-of-states mass 1.8 times lighter.", "The remaining notes are on the crystal's structure and ground state.", "Nearly all the compounds of Fr from which the hull is built are copies of like elements' compounds, so a missing competing phase is likelier than usual.", "The gap of a halide in r²SCAN+rVV10 is typically 25 to 35% too narrow, by our tests."], "caution": "Some of these results are doubtful; see the notes after them.", "values": {"electron_mass_mₑ": 0.63, "electron_density_of_states_mass_mₑ": 0.6, "effective_density_of_conduction_states_at_300_K_per_cm3": 1.2e+19, "conduction_bottom_at": "Γ", "distance_to_the_next_conduction_band_eV": 2.78, "hole_mass_mₑ": 2.9, "hole_density_of_states_mass_mₑ": 17, "effective_density_of_valence_states_at_300_K_per_cm3": 1.7e+21, "valence_top_at": "L", "distance_to_the_next_valence_band_eV": 0.0}, "structure": {"cell": {"a": 11.23}, "sites": [["Fr", "8c", 0.25, 0.25, 0.25], ["Rb", "4a", 0, 0, 0], ["Tl", "4b", 0.5, 0.5, 0.5], ["Cl", "24e", 0.2702, 0, 0]], "relaxed_in": "r²SCAN+rVV10", "starting_structure": "a guess, made by putting other elements into another crystal's structure, with its cell estimated from like compounds, by learned potentials and a fit to DFT's volumes"}, "ground_state": {"method": "r²SCAN+rVV10", "program": "dft", "energy_above_hull_meV_per_atom": 21, "magnetic_order": "none"}, "notes_on_the_results": {"notes": ["The valence band comes within 0.02 eV of its top at Γ too.", "Two bands meet at the valence top, to within 5 meV.", "HSE06 puts a band edge in another valley, so the masses may differ from these."]}, "run_times": {"this_property": ["r²SCAN+rVV10 single point with band energies (10 atoms, 3×3×3 k-mesh, bands at 16 k-points): 25 s on 4 vCPUs (Intel Xeon).", "r²SCAN+rVV10 single point with band energies, 5 runs (10 atoms, 3×3×3 k-mesh): from 20 s (bands at 59 k-points) to 39 s (bands at 320 k-points) on 16 vCPUs, summing to 2.3 min.", "BoltzTraP2, band interpolation and Boltzmann transport (10 atoms, 10 bands, 360 irreducible k-points): 14 s on 4 vCPUs (AMD EPYC).", "Together these used 39 vCPU-minutes."]}}